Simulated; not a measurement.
{"series": "On bare bixbyite In₂O₃(111), MF₄ hands one F to one In atom, while the rest of it bonds to an O atom", "what_changes": "the central atom M", "about": "These values are gathered from the members' own records, and the series may have further members that aren't given here. A pair of members is compared in the methods that have both. The methods disagree on it if two put it in opposite orders, each by more than any stated margin, and it's otherwise too close to tell if one is within that margin. Signs are counted likewise. A percentage is null where the mean size is within the margin. Agreement between methods doesn't show that they're right.", "quantities": [{"quantity": "the adsorption energy, in eV", "methods_and_checks": ["A model of a step in thermal atomic layer etching. Materials and reagents are varied systematically, so this pair needn't be a known or workable etch. A star marks what is bound to the surface. Each gas is the one written molecule, though some would condense or form dimers, as those of Al and Ga do strongly. Plane-wave PAW DFT on slabs in the DFT code, with no zero-point terms. A learned potential proposed the structures, r²SCAN+rVV10 converged them, and any other method is a single point on those. This sort of step hasn't been checked against measurements on surfaces. RPBE has no dispersion term, so can put a state that dispersion binds, as it does a large adsorbed molecule, far too high. The methods' agreement is therefore also counted without it. A search with twice the effort and another seed led DFT to a highest saddle or a product over 0.1 eV lower in 8 of 28 repeated cases (by up to 1.19 eV), and to another sort of outcome in 3. On bare oxides alone, it found a lower one in 4 of 7. Products in which the halogen has also taken the site of one of the surface's O weren't sought, so the series leave out the few that turned up. "], "members": [{"member": "C", "note": "O* + CF₄ → O–CF₃* + F*. The ligand lands beside the reacting atom.", "r²SCAN+rVV10": -0.36, "HSE06-D3(BJ)": -0.24, "rev-vdW-DF2": -0.21, "RPBE": 0.2, "ωB97M-V": -0.34}, {"member": "S", "note": "O* + SF₄ → O–SF₃* + F*. The gas is bound as an adduct, by its S to the surface's O. A ligand has all but passed to the surface. The ligand lands beside the reacting atom. Its own record lists a doubt.", "r²SCAN+rVV10": -1.06, "HSE06-D3(BJ)": -0.83, "rev-vdW-DF2": -0.78, "RPBE": 0.05, "ωB97M-V": -0.86}, {"member": "Si", "note": "O* + SiF₄ → O–SiF₃* + F*. The gas is bound as an adduct, by its Si to the surface's O. The ligand lands beside the reacting atom. Its own record lists a doubt.", "r²SCAN+rVV10": -1.58, "HSE06-D3(BJ)": -1.54, "rev-vdW-DF2": -1.04, "RPBE": -0.09, "ωB97M-V": -1.66}, {"member": "Ti", "note": "O* + TiF₄ → O–TiF₃* + F*. The gas is bound as an adduct, by its Ti to the surface's O. The ligand lands beside the reacting atom. Its own record lists a doubt.", "r²SCAN+rVV10": -2.31, "HSE06-D3(BJ)": -2.26, "rev-vdW-DF2": -1.63, "RPBE": -0.59, "ωB97M-V": -2.34}], "agreement": {"margin": 0.03, "all methods but RPBE": {"on_each_member's_sign": {"agree": 4, "disagree": 0}, "on_each_pair's_order": {"agree": 6, "disagree": 0}}, "all methods": {"on_each_member's_sign": {"agree": 2, "disagree": 2}, "on_each_pair's_order": {"agree": 6, "disagree": 0}}, "HSE06-D3(BJ) against r²SCAN+rVV10": {"on_each_member's_sign": {"agree": 4, "disagree": 0}, "on_each_pair's_order": {"agree": 6, "disagree": 0}, "mean_difference": 0.11, "mean_absolute_difference_as_percent_of_the_mean_size": 8.3, "mean_absolute_difference_in_changes_between_members_as_percent_of_their_mean_size": 10.0}, "rev-vdW-DF2 against r²SCAN+rVV10": {"on_each_member's_sign": {"agree": 4, "disagree": 0}, "on_each_pair's_order": {"agree": 6, "disagree": 0}, "mean_difference": 0.413, "mean_absolute_difference_as_percent_of_the_mean_size": 31.1, "mean_absolute_difference_in_changes_between_members_as_percent_of_their_mean_size": 29.0}, "ωB97M-V against r²SCAN+rVV10": {"on_each_member's_sign": {"agree": 4, "disagree": 0}, "on_each_pair's_order": {"agree": 6, "disagree": 0}, "mean_difference": 0.0275, "mean_absolute_difference_as_percent_of_the_mean_size": 6.2, "mean_absolute_difference_in_changes_between_members_as_percent_of_their_mean_size": 14.0}, "RPBE against r²SCAN+rVV10": {"on_each_member's_sign": {"agree": 2, "disagree": 2}, "on_each_pair's_order": {"agree": 6, "disagree": 0}, "mean_difference": 1.22, "mean_absolute_difference_as_percent_of_the_mean_size": 91.9, "mean_absolute_difference_in_changes_between_members_as_percent_of_their_mean_size": 60.6}}}, {"quantity": "the reaction energy, in eV", "methods_and_checks": ["A model of a step in thermal atomic layer etching. Materials and reagents are varied systematically, so this pair needn't be a known or workable etch. A star marks what is bound to the surface. Each gas is the one written molecule, though some would condense or form dimers, as those of Al and Ga do strongly. Plane-wave PAW DFT on slabs in the DFT code, with no zero-point terms. A learned potential proposed the structures, r²SCAN+rVV10 converged them, and any other method is a single point on those. This sort of step hasn't been checked against measurements on surfaces. RPBE has no dispersion term, so can put a state that dispersion binds, as it does a large adsorbed molecule, far too high. The methods' agreement is therefore also counted without it. A search with twice the effort and another seed led DFT to a highest saddle or a product over 0.1 eV lower in 8 of 28 repeated cases (by up to 1.19 eV), and to another sort of outcome in 3. On bare oxides alone, it found a lower one in 4 of 7. Products in which the halogen has also taken the site of one of the surface's O weren't sought, so the series leave out the few that turned up. "], "members": [{"member": "C", "note": "O* + CF₄ → O–CF₃* + F*. It's to the lowest product that was found, and not the path's own. In that product the ligand is mainly on another metal atom than the reacting one.", "r²SCAN+rVV10": -2.32, "HSE06-D3(BJ)": -2.14, "rev-vdW-DF2": -1.96, "RPBE": -1.31, "ωB97M-V": -2.39}, {"member": "S", "note": "O* + SF₄ → O–SF₃* + F*. The ligand lands beside the reacting atom. In its lowest product a second ligand has largely left too, so its value isn't this step's."}, {"member": "Si", "note": "O* + SiF₄ → O–SiF₃* + F*. It's to the lowest product that was found, and not the path's own. In that product the ligand is mainly on another metal atom than the reacting one. Its own record lists a doubt.", "r²SCAN+rVV10": -1.95, "HSE06-D3(BJ)": -1.87, "rev-vdW-DF2": -1.57, "RPBE": -0.9, "ωB97M-V": -2.0}, {"member": "Ti", "note": "O* + TiF₄ → O–TiF₃* + F*. It's to the lowest product that was found, and not the path's own. In that product the ligand is mainly on another metal atom than the reacting one. Its own record lists a doubt.", "r²SCAN+rVV10": -2.08, "HSE06-D3(BJ)": -1.99, "rev-vdW-DF2": -1.47, "RPBE": -0.53, "ωB97M-V": -2.08}], "agreement": {"margin": 0.03, "all methods but RPBE": {"on_each_member's_sign": {"agree": 3, "disagree": 0}, "on_each_pair's_order": {"agree": 2, "disagree": 1}}, "all methods": {"on_each_member's_sign": {"agree": 3, "disagree": 0}, "on_each_pair's_order": {"agree": 2, "disagree": 1}}, "HSE06-D3(BJ) against r²SCAN+rVV10": {"on_each_member's_sign": {"agree": 3, "disagree": 0}, "on_each_pair's_order": {"agree": 3, "disagree": 0}, "mean_difference": 0.117, "mean_absolute_difference_as_percent_of_the_mean_size": 5.5, "mean_absolute_difference_in_changes_between_members_as_percent_of_their_mean_size": 27.0}, "rev-vdW-DF2 against r²SCAN+rVV10": {"on_each_member's_sign": {"agree": 3, "disagree": 0}, "on_each_pair's_order": {"agree": 2, "disagree": 1}, "mean_difference": 0.45, "mean_absolute_difference_as_percent_of_the_mean_size": 21.3, "mean_absolute_difference_in_changes_between_members_as_percent_of_their_mean_size": 67.6}, "ωB97M-V against r²SCAN+rVV10": {"on_each_member's_sign": {"agree": 3, "disagree": 0}, "on_each_pair's_order": {"agree": 3, "disagree": 0}, "mean_difference": -0.04, "mean_absolute_difference_as_percent_of_the_mean_size": 1.9, "mean_absolute_difference_in_changes_between_members_as_percent_of_their_mean_size": 18.9}, "RPBE against r²SCAN+rVV10": {"on_each_member's_sign": {"agree": 3, "disagree": 0}, "on_each_pair's_order": {"agree": 2, "disagree": 1}, "mean_difference": 1.2, "mean_absolute_difference_as_percent_of_the_mean_size": 56.9, "mean_absolute_difference_in_changes_between_members_as_percent_of_their_mean_size": 145.9}}}]}